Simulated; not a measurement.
{"formula": "KSnAsTe3", "space_group": "P2_1/m", "property": "orbital make-up of the electronic states", "method": {"name": "r²SCAN+rVV10, with Löwdin's projections of the states", "program": "our DFT code", "known_error": "In our tests on 61 crystals, our DFT code and VASP agreed within 0.05 eV on a centre and 1 point on a share nine times in ten, but another choice of orbitals often changes a share by 10 to 60% of itself, and typically moves a centre by 0.1 eV, or by 0.3 for an early metal's d and 0.7 for a metal's p."}, "notes": ["Our DFT code projects the states on free atoms' orbitals, made orthogonal by Löwdin's method, and our own script averages over energy, so counts and shares are approximate.", "A shell's centre is the mean energy of the middle 80% of its filled states, over all its element's atoms, and its marks are the means around their 10% and 90% points. Its count includes its share of the bonds, so a formally empty shell has one too.", "Energies are from the valence-band top, and states are counted down to −17 eV. A shell may have gaps between its marks, so its centre is a mean and needn't be a level. Weight in a distant band can pull a mark far out, and the centre too.", "The shares of the highest filled and the lowest empty state are means over any states that are degenerate with them. Those within 0.3 eV can differ, since a flatter band nearby can outweigh that state.", "The rest of the states lies in shells that aren't named, such as most elements' outer s, or in no orbital, as between the atoms. Most metals' empty p shells aren't projected on, so their neighbours' counts and shares take in part of that weight.", "These states are calculated without spin–orbit coupling, which would split Sn 5p and Te 5p."], "caution": "The crystal's structure or ground state is in some doubt; see the notes after the results.", "structure": {"cell": {"a": 9.16, "b": 4.254, "c": 11.085, "beta": 109.3}, "sites": [["K", "2e", 0.2209, 0.25, 0.2653], ["Sn", "2e", 0.1316, 0.25, 0.5522], ["As", "2e", 0.6371, 0.25, 0.1464], ["Te", "2e", 0.1293, 0.25, 0.8103], ["Te", "2e", 0.5891, 0.25, 0.8915], ["Te", "2e", 0.6419, 0.25, 0.4297]], "relaxed_in": "r²SCAN+rVV10", "starting_structure": "a guess, made by putting other elements into a known structure and scaling its cell"}, "values": {"filled_shells": {"K 3p": {"electrons_per_atom": 6.0, "centre_eV": -15.12, "lower_mark_eV": -15.2, "upper_mark_eV": -15.1}, "Sn 5s": {"electrons_per_atom": 1.6, "centre_eV": -6.9, "lower_mark_eV": -10.7, "upper_mark_eV": -1.4}, "Sn 5p": {"electrons_per_atom": 2.3, "centre_eV": -3.85, "lower_mark_eV": -10.5, "upper_mark_eV": -1.4}, "As 4s": {"electrons_per_atom": 2.0, "centre_eV": -10.94, "lower_mark_eV": -14.0, "upper_mark_eV": -3.0}, "As 4p": {"electrons_per_atom": 2.9, "centre_eV": -4.63, "lower_mark_eV": -9.7, "upper_mark_eV": -2.7}, "Te 5s": {"electrons_per_atom": 1.8, "centre_eV": -11.31, "lower_mark_eV": -13.0, "upper_mark_eV": -7.7}, "Te 5p": {"electrons_per_atom": 4.4, "centre_eV": -2.78, "lower_mark_eV": -5.7, "upper_mark_eV": -1.3}}, "shares_within_0.3_eV_of_the_valence_band_top_percent": {"Te 5p": 56, "Sn 5s": 22, "Sn 5p": 13, "As 4p": 3, "Te 5s": 2, "As 4s": 1, "the rest": 4}, "shares_within_0.3_eV_of_the_conduction_band_bottom_percent": {"As 4p": 40, "Te 5p": 36, "Te 5s": 8, "Sn 5p": 4, "Sn 5s": 3, "the rest": 8}, "shares_of_the_highest_filled_state_percent": {"Te 5p": 55, "Sn 5s": 18, "Sn 5p": 16, "As 4p": 4, "Te 5s": 2, "As 4s": 1, "the rest": 4}, "shares_of_the_lowest_empty_state_percent": {"As 4p": 45, "Te 5p": 29, "Te 5s": 12, "Sn 5p": 3, "Sn 5s": 2, "the rest": 9}}, "ground_state": {"method": "r²SCAN+rVV10", "program": "our DFT code", "energy_above_hull_meV_per_atom": 67, "magnetic_order": "none"}, "notes_on_the_results": {"notes": ["The highest energy at which K 3p holds most of the states is −15.04 eV, and the next band begins 0.60 eV above that.", "The remaining notes are on the crystal's structure and ground state.", "In r²SCAN+rVV10, a gap as narrow as this crystal's is often half the real one, or less."]}, "run_times": {"this_property": ["Our DFT code, r²SCAN+rVV10 single point with density of states (12 atoms, 84 k-points, 546-point k-mesh for the density of states): 99 s on 16 vCPUs (Intel Xeon)."]}}